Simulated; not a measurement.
{"property": "how strain changes a point defect's energies", "host": "bixbyite In2O3", "formula": "In2O3", "defect": "Ca on a site of In", "symbol": "Ca_In", "method": "Plane-wave PAW DFT, in a supercell of 160 sites with one k-point away from Γ, Gaussian smearing of 0.01 eV and no symmetry, at 0 K and without vibrations, dispersion or spin–orbit coupling. Each charge starts from its own lowest site, structure and spin, which a search of many sites, rebonded shapes and random moves had found in r²SCAN and HSE06, without strain and with an older build. HSE06 relaxed the atoms to 0.005 eV/Å without strain, and to 0.01 at each strain of the series. DD-r²SCAN and r²SCAN each moved the atoms again, without strain. Each method has its own lattice and elastic constants, and its cutoff's middle is 510 eV in HSE06, 570 eV in DD-r²SCAN and 570 eV in r²SCAN. DD-r²SCAN is a dielectric-dependent global hybrid on r²SCAN, whose 23.2% of exact exchange is the inverse of r²SCAN's optical permittivity. Each relaxed cell was searched for lower electronic states. A strained one starts from the unstrained structure and magnetic order, so another form may come lower under strain. Dipoles come from the stress less the perfect supercell's, averaged over the defect's own symmetry. Charged formation energies have Kumagai and Oba's correction, with r²SCAN's static permittivity and its slope in the strain. Their dipoles take the band edge's own slope, in place of the program's estimated offset.", "known_error": "Against measurements, and as a share of their mean size, HSE06 missed the volumes of 12 dopants in Si, Ge, GaAs and diamond by 20% on average, the pressure shifts of 16 levels in Si, Ge, GaAs and InP by 19%, and the traceless dipoles of 6 defects in Si and diamond by 26%, with every clear sign right. Most of those levels' shifts are largely the band's own. No other host was checked, and so no oxide or nitride.", "definitions": "Strain and stress are positive in tension. The conventional cell's a lies along x and its b in the plane of x and y, and tensors are listed as xx, yy, zz, yz, xz and xy. The elastic dipole is minus the formation energy's slope in the strain, with the atoms' chemical potentials fixed. The relaxation volume is that energy's slope in the pressure, where 1 Å³ is 6.24 meV/GPa. It's the crystal's change of volume at a fixed number of sites. An atom's listed neighbours are only its nearest, and may leave out bonds that are over about a tenth longer. A charged defect's values depend on where its electrons go, and have the Fermi level tied to the valence band's top unless they name the conduction band. Where a strain splits either edge, dipoles and slopes take its mean, while the series takes the highest valence state and the lowest conduction one. Under biaxial strain the crystal is a film on the named plane with a free face, and under uniaxial stress a bar along the named direction with free sides, both by linear elasticity. Slopes are for the printed orientation under each equivalent plane or direction. The series takes at each sign the one that lowers the energy most, as if the defect could turn. The values hold only for the printed form and its copies under the host's symmetry. Any form on an unlike site or along an unlike bond wasn't strained, though it can lie close in energy and have slopes of the other sign.", "notes": ["By the search it can also take the charge 0 and +1, at which it wasn't strained."], "host_crystal": {"space_group": "Ia-3", "a_b_c_Å": {"HSE06": [10.139, 10.139, 10.139], "DD-r²SCAN": [10.079, 10.079, 10.079], "r²SCAN": [10.157, 10.157, 10.157]}, "volume_per_atom_Å3": {"HSE06": 13.03, "DD-r²SCAN": 12.8, "r²SCAN": 13.1}, "bulk_modulus_GPa": {"HSE06": 171, "DD-r²SCAN": 186, "r²SCAN": 169}, "elastic_constants_in_HSE06_GPa": {"C11": 260, "C12": 127, "C44": 67}, "band_gap_eV": {"HSE06": 2.64, "DD-r²SCAN": 3.67, "r²SCAN": 1.67}, "gap_under_pressure_meV_per_GPa": {"HSE06": 37.1, "DD-r²SCAN": 35.6, "r²SCAN": 33.7}, "dipole_to_add_per_unit_charge_for_the_conduction_band_in_HSE06_eV": [6.3, 6.3, 6.3, 0.0, 0.0, 0.0]}, "states": [{"charge": -1, "net_spin_μB": 0, "structure_in_HSE06": {"point_group_within_0.1_Å": "-3", "in_words": "One Ca has 6 O at 2.31 Å, and lies on a site of In, which in the perfect crystal has 6 neighbours at a mean 2.18 Å.", "nearest_atoms_Å": ["Ca 0.00 0.00 0.00", "O -1.40 -1.50 -1.07", "O 1.07 -1.40 1.50", "O -1.07 1.40 -1.50", "O -1.50 1.07 1.40", "O 1.40 1.50 1.07", "O 1.50 -1.07 -1.40"]}, "Bader_charges_and_volumes_in_HSE06": "Ca +1.60 e and 11.4 Å³; the perfect host's In +1.97 e and 12.1 Å³; the perfect host's O -1.32 e and 13.6 Å³", "elastic_dipole_eV": {"HSE06": [6.0, 6.0, 6.0, 0.5, 0.5, -0.5], "DD-r²SCAN": [6.5, 6.5, 6.5, 0.3, 0.3, -0.3], "r²SCAN": [5.5, 5.5, 5.5, 0.3, 0.3, -0.3]}, "relaxation_volume_Å3": {"HSE06": 5.6, "DD-r²SCAN": 5.6, "r²SCAN": 5.2}, "relaxation_volume_with_the_Fermi_level_at_the_conduction_band_Å3": {"HSE06": -0.3, "DD-r²SCAN": -0.1, "r²SCAN": -0.2}, "slopes_of_the_formation_energy": {"meV_per_%_of_biaxial_strain": {"(0 0 1), (0 1 0), (1 0 0)": {"HSE06": -62, "DD-r²SCAN": -64, "r²SCAN": -55}}, "meV_per_%_of_strain_under_uniaxial_stress": {"[1 1 0], [1 0 -1], [0 1 -1]": {"HSE06": -15, "DD-r²SCAN": -18, "r²SCAN": -14}, "[1 -1 0], [1 0 1], [0 1 1]": {"HSE06": -27, "DD-r²SCAN": -26, "r²SCAN": -23}}}}], "agreement_of_the_methods": "Each of the defect's volumes and slopes has 3 methods. Of the 4 that aren't close to zero, they agree on every sign, and their range is a median 15% of the largest size. With r²SCAN in a supercell of 320 sites with its own shape and k-point, the relaxation volume of the charge -1 is 5.2 Å³ against 5.2, which differs by 0% of the host's volume per atom. Its dipole's components change by up to 0.0 eV and its principal values by 0.0, of at most 5.8.", "series_in_HSE06": {"hydrostatic_pressure": {"volume_change_%": [-1.5, 0.0, 1.5], "pressure_GPa": [2.66, 0.0, -2.47], "band_gap_eV": [2.734, 2.637, 2.543], "charge_-1": {"change_in_formation_energy_meV": [91, 0, -91], "mean_distance_from_Ca_to_its_6_nearest_O_Å": [2.298, 2.312, 2.327]}}, "biaxial_strain_on_(0 0 1)_unless_another_is_named": {"strain_%": [-2.0, -1.0, 0.0, 1.0, 2.0], "stress_GPa": [-5.54, -2.7, 0.0, 2.56, 4.99], "volume_change_per_unit_strain": 1.02, "band_gap_eV": [2.72, 2.685, 2.637, 2.558, 2.467], "rise_of_the_valence_top_beyond_its_mean_slope_meV": [38, 15, 0, 13, 33], "charge_-1": {"change_in_formation_energy_meV": [77, 45, 0, -77, -166], "mean_distance_from_Ca_to_its_6_nearest_O_Å": [2.294, 2.303, 2.312, 2.322, 2.333]}}, "uniaxial_stress_along_[1 1 0]_unless_another_is_named": {"strain_%": [-1.0, 0.0, 1.0], "stress_GPa": [-1.81, 0.0, 1.74], "volume_change_per_unit_strain": 0.35, "band_gap_eV": [2.654, 2.637, 2.612], "rise_of_the_valence_top_beyond_its_mean_slope_meV": [5, 0, 3], "charge_-1": {"direction": ["[1 1 0]", null, "[1 -1 0]"], "change_in_formation_energy_meV": [10, 0, -31], "mean_distance_from_Ca_to_its_6_nearest_O_Å": [2.309, 2.312, 2.316]}}}, "run_times": ["HSE06 relaxation and search for lower states of the perfect supercell, in the DFT code (160 atoms): 33 s on one H200.", "HSE06 relaxation and search for lower states, in the DFT code (160 atoms): 31 s on one H100.", "HSE06 relaxations and searches for lower states under strain of the perfect supercell, in the DFT code (160 atoms): 53 s on one H100.", "HSE06 relaxations and searches for lower states under strain of the perfect supercell, in the DFT code, 3 runs (160 atoms): 62 to 116 s each on one H200.", "HSE06 relaxations and searches for lower states under strain, in the DFT code (160 atoms): 220 s on one H100.", "DD-r²SCAN relaxation and search for lower states of the perfect supercell, in the DFT code (160 atoms): 50 s on one H100.", "DD-r²SCAN relaxation and search for lower states, in the DFT code (160 atoms): 46 s on one H100.", "r²SCAN relaxation and search for lower states of the perfect supercell, in the DFT code (160 atoms): 91 s on 16 vCPUs (AMD EPYC).", "r²SCAN relaxation and search for lower states, in the DFT code (160 atoms): 96 s on 16 vCPUs (AMD EPYC).", "r²SCAN relaxation and search for lower states of the perfect supercell, in the DFT code (320 atoms): 184 s on 32 vCPUs (AMD EPYC).", "r²SCAN relaxation and search for lower states, in the DFT code (320 atoms): 419 s on 32 vCPUs (Intel Xeon)."]}